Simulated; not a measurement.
{"formula": "CaBi4Si3O13", "space_group": "P6_3", "property": "orbital make-up of the electronic states", "method": {"name": "r²SCAN, with Löwdin's projections of the states", "program": "our DFT code", "known_error": "In our tests on 61 crystals, our DFT code and VASP agreed within 0.05 eV on a centre and 1 point on a share nine times in ten, but another choice of orbitals often changes a share by 10 to 60% of itself, and typically moves a centre by 0.1 eV, or by 0.3 for an early metal's d and 0.7 for a metal's p."}, "notes": ["Our DFT code projects the states on free atoms' orbitals, made orthogonal by Löwdin's method, and our own script averages over energy, so counts and shares are approximate.", "A shell's centre is the mean energy of the middle 80% of its filled states, over all its element's atoms, and its marks are the means around their 10% and 90% points. Its count includes its share of the bonds, so a formally empty shell has one too.", "What a shell has below the lowest energy that is counted, as in the 2s bands of N, O and F, is left out, so its count can be short.", "Energies are from the valence-band top, and states are counted down to −12 eV, or −17 for Bi 6s. A shell may have gaps between its marks, so its centre is a mean and needn't be a level. Weight in a distant band can pull a mark far out, and the centre too.", "The shares of the highest filled and the lowest empty state are means over any states that are degenerate with them. Those within 0.3 eV can differ, since a flatter band nearby can outweigh that state.", "The rest of the states lies in shells that aren't named, such as most elements' outer s, or in no orbital, as between the atoms. Most metals' empty p shells aren't projected on, so their neighbours' counts and shares take in part of that weight.", "The empty d shell of Ca is projected on for the shares, and not for the counts.", "The d shell of Ca is wide enough to take in part of the neighbours' states, so its weight in the filled states can be too high.", "These states are calculated without spin–orbit coupling, which would split Bi 6p.", "The remaining notes are on the crystal's structure and ground state.", "With spin–orbit coupling a gap in r²SCAN is usually too narrow, so it needn't be nearer the real one than the gap without."], "caution": "The crystal's structure or ground state is in some doubt; see the notes after the results.", "structure": {"cell": {"a": 9.638, "c": 7.073}, "sites": [["Ca", "2b", "1/3", "2/3", -0.0031], ["Bi", "2b", "1/3", "2/3", 0.4762], ["Bi", "6c", 0.0167, 0.2409, 0.7284], ["Si", "6c", 0.0259, 0.6194, 0.7608], ["O", "2a", 0, 0, 0.1712], ["O", "6c", 0.0759, 0.7428, 0.9411], ["O", "6c", 0.0928, 0.7469, 0.5828], ["O", "6c", 0.1272, 0.5265, 0.7651], ["O", "6c", 0.1649, 0.5032, 0.2512]], "relaxed_in": "r²SCAN", "starting_structure": "a guess, made by putting other elements into another crystal's structure, and relaxing or resizing it with learned potentials"}, "values": {"filled_shells": {"Bi 6s": {"electrons_per_atom": 1.8, "centre_eV": -8.0, "lower_mark_eV": -9.9, "upper_mark_eV": -0.7}, "Bi 6p": {"electrons_per_atom": 1.3, "centre_eV": -3.8, "lower_mark_eV": -5.7, "upper_mark_eV": -1.6}, "Si 3p": {"electrons_per_atom": 0.9, "centre_eV": -4.34, "lower_mark_eV": -5.8, "upper_mark_eV": -2.5}, "O 2p": {"electrons_per_atom": 5.1, "centre_eV": -2.76, "lower_mark_eV": -5.7, "upper_mark_eV": -0.9}}, "shares_within_0.3_eV_of_the_valence_band_top_percent": {"O 2p": 77, "Bi 6s": 15, "Bi 6p": 5, "the rest": 3}, "shares_within_0.3_eV_of_the_conduction_band_bottom_percent": {"Bi 6p": 67, "O 2p": 13, "Si 3p": 2, "Ca 3d": 2, "Bi 6s": 1, "the rest": 15}, "shares_of_the_highest_filled_state_percent": {"O 2p": 78, "Bi 6s": 15, "Bi 6p": 4, "the rest": 2}, "shares_of_the_lowest_empty_state_percent": {"Bi 6p": 69, "O 2p": 12, "Si 3p": 3, "Ca 3d": 1, "Bi 6s": 1, "the rest": 14}}, "ground_state": {"method": "r²SCAN", "program": "our DFT code", "energy_above_hull_meV_per_atom": 9, "magnetic_order": "none"}, "notes_on_the_results": {"notes": ["The remaining notes are on the crystal's structure and ground state.", "The ground state's band edges weren't searched for again with spin–orbit coupling, so its gap with that may be too wide.", "Without spin–orbit coupling, a wide gap in r²SCAN of an oxide of Bi is typically within about 10% of the measured edge of absorption."]}, "run_times": {"this_property": ["Our DFT code, r²SCAN single point with density of states, 2 runs (42 atoms, 36 k-points, 392-point k-mesh for the density of states): 1.7 to 1.9 min each on 16 vCPUs (AMD EPYC).", "Of these, the runs added for the analysis of the shells (methods run: r²SCAN) used 31 vCPU-minutes.", "Of these, the runs added for the analysis of the band edges (methods run: r²SCAN) used 27 vCPU-minutes.", "A calculation may also rest on runs that weren't added for it."]}}